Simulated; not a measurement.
{"series": "Adsorption of trimethylsilyl compounds, Me3SiX, on hydroxylated monoclinic ZrO₂(-111), with 4.5 bridging OH per nm², beyond DFT", "what_changes": "the group X", "about": "These values are gathered from the members' own records, and the series may have further members that aren't given here. A pair of members is compared in the methods that have both. The methods disagree on it if two put it in opposite orders, each by more than any stated margin, and it's otherwise too close to tell if one is within that margin. Signs are counted likewise. A percentage is null where the mean size is within the margin. Agreement between methods doesn't show that they're right.", "quantities": [{"quantity": "adsorption energy, in eV", "methods_and_checks": ["Plane-wave PAW DFT, with one adsorbate in a periodic slab's cell. A learned potential proposed the poses, r²SCAN+rVV10 relaxed the best, and the other functionals took its lowest structure, which they relaxed again on metals and left as it was elsewhere, so another form may be lower in them. Each value is for the lowest structure found in which the adsorbate stays whole, counted from the clean slab and the free adsorbate, and is negative for binding. A member that reacted in every start, or in effect in its lowest structure, is missing. Reactions weren't searched for and no barrier was calculated, so a member with no remark on a lower product may be only metastable too. Members can also differ in their cell, as each one's coverage shows, and unlike surfaces in their slab's thickness and in how fully they're ended. The methods beyond DFT are single points on r²SCAN+rVV10's structures. The RPA takes the whole slab and PBEsol's orbitals, and rSE adds renormalised single excitations. A CCSD(T)-corrected value is RPA+rSE's on the slab, or failing that r²SCAN+rVV10's, plus CCSD(T)'s difference from it on a capped cluster."], "members": [{"member": "SiMe3Cl", "note": "0.8 per nm²; Cl bonded to the surface's Zr at 3.04 Å; the search also met a lower product of a reaction, at -1.93 eV in r²SCAN+rVV10; in r²SCAN+rVV10 its class is unchecked against measurements; in RPA+rSE its class is unchecked against measurements", "RPA+rSE": -0.68, "RPA": -0.51, "r²SCAN+rVV10": -0.68, "rev-vdW-DF2": -0.56, "RPBE-D3": -0.59, "HSE06-D3": -0.83, "ωB97M-V": -0.74}, {"member": "SiMe3(OMe)", "note": "0.8 per nm²; O bonded to the surface's Zr at 2.38 Å, with 1 Zr–O bond of the slab opened; in r²SCAN+rVV10 its class is unchecked against measurements; in RPA+rSE its class is unchecked against measurements", "RPA+rSE": -1.0, "RPA": -0.85, "r²SCAN+rVV10": -1.06, "rev-vdW-DF2": -0.87, "RPBE-D3": -0.95, "HSE06-D3": -1.21, "ωB97M-V": -1.12}, {"member": "SiMe3(NMe2)", "note": "0.8 per nm²; N bonded to the surface's Zr at 2.65 Å, with 1 Zr–O bond of the slab opened; in r²SCAN+rVV10 its class is unchecked against measurements; in RPA+rSE its class is unchecked against measurements", "RPA+rSE": -1.12, "RPA": -0.85, "r²SCAN+rVV10": -1.12, "rev-vdW-DF2": -0.92, "RPBE-D3": -1.12, "HSE06-D3": -1.32, "ωB97M-V": -1.22}], "agreement": {"margin": 0.05, "all methods": {"on_each_member's_sign": {"agree": 3, "disagree": 0}, "on_each_pair's_order": {"agree": 2, "disagree": 0, "too_close_to_tell": 1}}, "RPA against RPA+rSE": {"on_each_member's_sign": {"agree": 3, "disagree": 0}, "on_each_pair's_order": {"agree": 2, "disagree": 0, "too_close_to_tell": 1}, "mean_difference": 0.197, "mean_absolute_difference_as_percent_of_the_mean_size": 21.1, "mean_absolute_difference_in_changes_between_members_as_percent_of_their_mean_size": 27.3}, "r²SCAN+rVV10 against RPA+rSE": {"on_each_member's_sign": {"agree": 3, "disagree": 0}, "on_each_pair's_order": {"agree": 3, "disagree": 0}, "mean_difference": -0.02, "mean_absolute_difference_as_percent_of_the_mean_size": 2.1, "mean_absolute_difference_in_changes_between_members_as_percent_of_their_mean_size": 13.6}, "rev-vdW-DF2 against RPA+rSE": {"on_each_member's_sign": {"agree": 3, "disagree": 0}, "on_each_pair's_order": {"agree": 2, "disagree": 0, "too_close_to_tell": 1}, "mean_difference": 0.15, "mean_absolute_difference_as_percent_of_the_mean_size": 16.1, "mean_absolute_difference_in_changes_between_members_as_percent_of_their_mean_size": 18.2}, "RPBE-D3 against RPA+rSE": {"on_each_member's_sign": {"agree": 3, "disagree": 0}, "on_each_pair's_order": {"agree": 3, "disagree": 0}, "mean_difference": 0.0467, "mean_absolute_difference_as_percent_of_the_mean_size": 5.0, "mean_absolute_difference_in_changes_between_members_as_percent_of_their_mean_size": 20.5}, "HSE06-D3 against RPA+rSE": {"on_each_member's_sign": {"agree": 3, "disagree": 0}, "on_each_pair's_order": {"agree": 3, "disagree": 0}, "mean_difference": -0.187, "mean_absolute_difference_as_percent_of_the_mean_size": 20.0, "mean_absolute_difference_in_changes_between_members_as_percent_of_their_mean_size": 13.6}, "ωB97M-V against RPA+rSE": {"on_each_member's_sign": {"agree": 3, "disagree": 0}, "on_each_pair's_order": {"agree": 3, "disagree": 0}, "mean_difference": -0.0933, "mean_absolute_difference_as_percent_of_the_mean_size": 10.0, "mean_absolute_difference_in_changes_between_members_as_percent_of_their_mean_size": 13.6}}}]}